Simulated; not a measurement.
{"property": "wetting of a surface by a metal: the energies of its first pseudomorphic layers", "metal": "Pd", "substrate": "Zn(0001)", "series": ["Whole layers on Zn(0001), by the metal", "Whole layers of Pd, by the substrate"], "slab": "The slab was cut from the bulk crystal, and its lowest 2 atoms are held. Its cell has 8 atoms.", "method": "Plane-wave PAW DFT, with a dipole correction, a 18×18 k-mesh and 0.15 eV of Gaussian smearing, from which the energies are extrapolated to none. r²SCAN+rVV10 (cutoff 450 eV) chose the structures. PBEsol (420 eV), rev-vdW-DF2 (420 eV) and RPBE (420 eV) relaxed those again wherever they give a value, with no wider search. Each of these has its own lattice constant, with r²SCAN+rVV10's c/a. In the DFT code each final energy had a search for lower electronic states with collinear spins, which doesn't try every magnetic order. There is no spin–orbit, zero-point or thermal term, and no vibrations were calculated. The free atom is in each method's lowest state, which needn't be the real atom's.", "search": "Each layer has one atom in the face's smallest cell. It was relaxed from each deep hollow of the best stack so far. Each method then relaxed the best again from a shifted start with no symmetry, while the other places may be saddles. The buried layer began as the first, with its atom and the substrate's top one swapped. The face's smallest cell allows nothing with a longer period, such as a slightly denser or looser layer, a dislocation, a ripple, or an alloy or antiferromagnetic order within a layer, any of which could lie lower. The clean face is unreconstructed too, which favours wetting where the real one reconstructs.", "definitions": "A layer's energy is the best stack's with it less the best without it, for each atom, over the unstrained bulk metal. If the first is negative, a whole layer is lower than large islands on this bare surface, so the metal wets it in equilibrium. If it's positive, this pseudomorphic layer alone doesn't wet.", "known_errors": "This method missed our own mark against measurements. In r²SCAN+rVV10 the first layer's sign gave the observed growth in 29 of 35 pairs, and wrongly said 'wets' in 1 and 'does not wet' in 5, while guessing that metals alone are wetted gets 29. Most of the latter misses are cobalt's. Real growth needn't be in equilibrium, and no nitride or carbide was among those pairs. On twelve of their own faces, metals' layers, which should be zero, were within 0.04 eV of it (about 1% of their cohesive energies). The smallest cell can hold a layer that isn't stable. Growing a stack layer by layer can miss a lower one. ", "doubts": ["Bulk Pd is magnetic in r²SCAN+rVV10 and RPBE, which the real metal isn't."], "layers'_energies_over_the_bulk_metal_eV": {"layer 1": {"r²SCAN+rVV10": 0.15, "PBEsol": 0.08, "rev-vdW-DF2": 0.11, "RPBE": 0.0}, "layer 2": {"r²SCAN+rVV10": 0.15, "PBEsol": 0.13, "rev-vdW-DF2": 0.12, "RPBE": 0.1}, "layer 3": {"r²SCAN+rVV10": 0.17, "PBEsol": 0.14, "rev-vdW-DF2": 0.12, "RPBE": 0.1}}, "agreement_on_the_sign": {"layer 1": "too close to tell, as a value is within 0.04 eV of zero", "layer 2": "all 4 methods agree", "layer 3": "all 4 methods agree"}, "first_layer's_change_of_the_surface_energy_J_per_m2": {"r²SCAN+rVV10": 0.4, "PBEsol": 0.22, "rev-vdW-DF2": 0.28, "RPBE": 0.01}, "first_layer's_binding_against_free_atoms_eV": {"r²SCAN+rVV10": 4.29, "PBEsol": 4.36, "rev-vdW-DF2": 3.92, "RPBE": 3.09}, "first_layer_buried_under_the_substrate's_top_layer_over_lying_on_it_eV": {"r²SCAN+rVV10": -0.49, "PBEsol": -0.48, "rev-vdW-DF2": -0.49, "RPBE": -0.41}, "free_atom's_unpaired_electrons": {"r²SCAN+rVV10": 0.0, "PBEsol": 0.0, "rev-vdW-DF2": 0.0, "RPBE": 0.0}, "bulk_metal_cohesive_energy_eV": {"r²SCAN+rVV10": 4.44, "PBEsol": 4.44, "rev-vdW-DF2": 4.02, "RPBE": 3.09}, "in_r²SCAN+rVV10": {"surface_cell_ang": [[2.594, 0.0], [1.297, 2.247]], "bulk_metal": "fcc, with a = 3.890 Å", "principal_strains_of_the_layers_percent": {"against its own fcc (111)": [-5.7, -5.7]}, "clean_slab": {"work_function_eV": 4.31}, "with 1 layer": {"neighbours_beneath_from_the_first_layer_up": ["2 Zn at 2.61 Å and 1 Zn at 2.62 Å"], "top_layer's_other_places_over_this_one_eV": {"3 Zn at 2.61 Å, and straight above Zn at a depth of 4.45 Å": 0.01}, "bader_charges_from_the_first_layer_up_e": [-0.21], "Hirshfeld_moments_from_the_first_layer_up_muB": [0.0], "top_layer's_d_band_centre_within_-10_to_8_eV_of_the_Fermi_level_eV": -2.62, "work_function_eV": 5.11, "atoms_ang": ["Zn 0.000 0.000 2.000", "Zn 2.594 1.498 4.440", "Zn 0.000 0.001 6.834", "Zn 2.594 1.501 9.267", "Zn 0.000 0.004 11.748", "Zn 2.594 1.503 14.218", "Zn 0.000 0.006 16.624", "Zn 2.594 1.505 18.925", "Pd 5.189 3.003 21.068"]}, "with 2 layers": {"neighbours_beneath_from_the_first_layer_up": ["3 Zn at 2.62 Å", "3 Pd at 2.83 Å, and straight above Zn at a depth of 6.88 Å"], "top_layer's_other_places_over_this_one_eV": {"3 Pd at 2.83 Å, and straight above Zn at a depth of 4.56 Å": 0.02}, "bader_charges_from_the_first_layer_up_e": [-0.13, -0.05], "Hirshfeld_moments_from_the_first_layer_up_muB": [0.0, 0.0], "top_layer's_d_band_centre_within_-10_to_8_eV_of_the_Fermi_level_eV": -2.05, "work_function_eV": 5.55, "atoms_ang": ["Zn 0.000 0.000 2.000", "Zn 2.594 1.498 4.440", "Zn 0.000 0.000 6.832", "Zn 2.594 1.499 9.266", "Zn 0.000 0.002 11.756", "Zn 2.594 1.500 14.226", "Zn 0.000 0.003 16.627", "Zn 2.594 1.501 18.954", "Pd 5.189 2.999 21.107", "Pd 7.783 4.498 23.506"]}, "with 3 layers": {"neighbours_beneath_from_the_first_layer_up": ["2 Zn at 2.62 Å and 1 Zn at 2.63 Å", "3 Pd at 2.83 Å, and straight above Zn at a depth of 6.86 Å", "3 Pd at 2.81 Å, and straight above Zn at a depth of 6.93 Å"], "top_layer's_other_places_over_this_one_eV": {"3 Pd at 2.82 Å, and straight above Pd at a depth of 4.79 Å": 0.01}, "bader_charges_from_the_first_layer_up_e": [-0.16, 0.0, -0.02], "Hirshfeld_moments_from_the_first_layer_up_muB": [0.0, 0.0, 0.0], "top_layer's_d_band_centre_within_-10_to_8_eV_of_the_Fermi_level_eV": -2.17, "work_function_eV": 5.39, "atoms_ang": ["Zn 0.000 0.000 2.000", "Zn 2.594 1.498 4.440", "Zn 0.000 0.004 6.826", "Zn 2.594 1.505 9.251", "Zn 0.000 0.011 11.726", "Zn 2.594 1.513 14.178", "Zn 0.000 0.018 16.563", "Zn 2.594 1.521 18.865", "Pd 5.189 3.022 21.021", "Pd 7.783 4.523 23.421", "Pd 10.378 6.022 25.797"]}, "with the buried layer": {"top_atoms_ang": ["Zn 2.594 1.502 14.229", "Zn 0.000 0.005 16.587", "Pd 2.594 1.503 18.792", "Zn 3.892 2.252 21.042"]}}, "run_times": ["r²SCAN+rVV10 relaxation of a bulk metal in the DFT code, 2 runs (1 to 2 atoms): 9 to 10 s each on 8 vCPUs (AMD EPYC).", "r²SCAN+rVV10 relaxation of a clean slab (8 atoms): 36 s on 16 vCPUs (AMD EPYC).", "r²SCAN+rVV10 relaxation of whole layers, with the search for lower states, in the DFT code, 8 runs (9 to 11 atoms): 121 to 421 s each on 8 vCPUs (AMD EPYC).", "r²SCAN+rVV10 relaxation of whole layers from a shifted start, with no symmetry, in the DFT code, 4 runs (9 to 11 atoms): 63 to 102 s each on 8 vCPUs (AMD EPYC).", "PBEsol relaxation of a bulk metal in the DFT code, 2 runs (1 to 2 atoms): 7 to 8 s each on 8 vCPUs (AMD EPYC).", "PBEsol relaxation of a clean slab (8 atoms): 5 s on 16 vCPUs (AMD EPYC).", "PBEsol relaxation of whole layers, with the search for lower states, in the DFT code, 4 runs (9 to 11 atoms): 64 to 89 s each on 8 vCPUs (AMD EPYC).", "PBEsol relaxation of whole layers from a shifted start, with no symmetry, in the DFT code, 4 runs (9 to 11 atoms): 60 to 172 s each on 8 vCPUs (AMD EPYC).", "rev-vdW-DF2 relaxation of a bulk metal in the DFT code, 2 runs (1 to 2 atoms): 9 to 12 s each on 8 vCPUs (AMD EPYC).", "rev-vdW-DF2 relaxation of a clean slab (8 atoms): 7 s on 16 vCPUs (AMD EPYC).", "rev-vdW-DF2 relaxation of whole layers, with the search for lower states, in the DFT code, 4 runs (9 to 11 atoms): 87 to 120 s each on 8 vCPUs (AMD EPYC).", "rev-vdW-DF2 relaxation of whole layers from a shifted start, with no symmetry, in the DFT code, 4 runs (9 to 11 atoms): 65 to 140 s each on 8 vCPUs (AMD EPYC).", "RPBE relaxation of a bulk metal in the DFT code, 2 runs (1 to 2 atoms): 8 to 12 s each on 8 vCPUs (AMD EPYC).", "RPBE relaxation of a clean slab (8 atoms): 8 s on 16 vCPUs (AMD EPYC).", "RPBE relaxation of whole layers, with the search for lower states, in the DFT code, 4 runs (9 to 11 atoms): 67 to 184 s each on 8 vCPUs (AMD EPYC).", "RPBE relaxation of whole layers from a shifted start, with no symmetry, in the DFT code, 4 runs (9 to 11 atoms): 47 to 80 s each on 8 vCPUs (AMD EPYC).", "r²SCAN+rVV10 single point of a clean slab, with the search for lower states, in the DFT code (8 atoms): 42 s on 16 vCPUs (AMD EPYC).", "r²SCAN+rVV10 states of a free atom in the DFT code (1 atoms): 108 s on 8 vCPUs (AMD EPYC).", "PBEsol single point of a clean slab, with the search for lower states, in the DFT code (8 atoms): 35 s on 16 vCPUs (AMD EPYC).", "PBEsol states of a free atom in the DFT code (1 atoms): 14 s on 8 vCPUs (AMD EPYC).", "rev-vdW-DF2 single point of a clean slab, with the search for lower states, in the DFT code (8 atoms): 24 s on 16 vCPUs (AMD EPYC).", "rev-vdW-DF2 states of a free atom in the DFT code (1 atoms): 28 s on 8 vCPUs (AMD EPYC).", "RPBE single point of a clean slab, with the search for lower states, in the DFT code (8 atoms): 24 s on 16 vCPUs (AMD EPYC).", "RPBE states of a free atom in the DFT code (1 atoms): 18 s on 8 vCPUs (AMD EPYC)."]}